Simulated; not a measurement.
{"property": "wetting of a surface by a metal: the energies of its first pseudomorphic layers", "metal": "Fe", "substrate": "bare MgO(100)", "series": ["Whole layers on bare MgO(100), by the metal", "Whole layers of Fe, by the substrate"], "slab": "The slab was cut from the bulk crystal, with 3 planes, of which the lowest is held. Its back is bare and relaxed. Its cell has 6 atoms.", "method": "Plane-wave PAW DFT, with a dipole correction, a 16×16 k-mesh shifted off Γ and 0.15 eV of Gaussian smearing, from which the energies are extrapolated to none. r²SCAN+rVV10 (cutoff 570 eV) chose the structures. PBEsol (510 eV) and rev-vdW-DF2 (510 eV) relaxed those again wherever they give a value, with no wider search. All are on r²SCAN+rVV10's lattice. In the DFT code each final energy had a search for lower electronic states with collinear spins, which doesn't try every magnetic order. There is no spin–orbit, zero-point or thermal term, and no vibrations were calculated. The free atom is in each method's lowest state, which needn't be the real atom's.", "search": "Each layer has one atom in the face's smallest cell. It was relaxed from several symmetric places on each of the lowest stacks so far. Each method then relaxed the best again from a shifted start with no symmetry, while the other places may be saddles. The face's smallest cell allows nothing with a longer period, such as a slightly denser or looser layer, a dislocation, a ripple, or an alloy or antiferromagnetic order within a layer, any of which could lie lower. The clean face is unreconstructed too, which favours wetting where the real one reconstructs.", "definitions": "A layer's energy is the best stack's with it less the best without it, for each atom, over the unstrained bulk metal. If the first is negative, a whole layer is lower than large islands on this bare surface, so the metal wets it in equilibrium. If it's positive, this pseudomorphic layer alone doesn't wet.", "known_errors": "This method missed our own mark against measurements. In r²SCAN+rVV10 the first layer's sign gave the observed growth in 29 of 35 pairs, and wrongly said 'wets' in 1 and 'does not wet' in 5, while guessing that metals alone are wetted gets 29. Most of the latter misses are cobalt's. Real growth needn't be in equilibrium, and no nitride or carbide was among those pairs. On twelve of their own faces, metals' layers, which should be zero, were within 0.04 eV of it (about 1% of their cohesive energies). The smallest cell can hold a layer that isn't stable. ", "layers'_energies_over_the_bulk_metal_eV": {"layer 1": {"r²SCAN+rVV10": 2.13, "PBEsol": 2.53, "rev-vdW-DF2": 2.34}, "layer 2": {"r²SCAN+rVV10": -0.29, "PBEsol": -0.4, "rev-vdW-DF2": -0.37}, "layer 3": {"r²SCAN+rVV10": 0.1, "PBEsol": 0.25, "rev-vdW-DF2": 0.21}}, "agreement_on_the_sign": {"layer 1": "all 3 methods agree", "layer 2": "all 3 methods agree", "layer 3": "all 3 methods agree"}, "first_layer's_change_of_the_surface_energy_J_per_m2": {"r²SCAN+rVV10": 3.87, "PBEsol": 4.6, "rev-vdW-DF2": 4.26}, "first_layer's_binding_against_free_atoms_eV": {"r²SCAN+rVV10": 2.76, "PBEsol": 3.13, "rev-vdW-DF2": 2.69}, "free_atom's_unpaired_electrons": {"r²SCAN+rVV10": 4.0, "PBEsol": 4.0, "rev-vdW-DF2": 4.0}, "bulk_metal_cohesive_energy_eV": {"r²SCAN+rVV10": 4.88, "PBEsol": 5.66, "rev-vdW-DF2": 5.03}, "in_r²SCAN+rVV10": {"surface_cell_ang": [[2.966, 0.0], [0.0, 2.966]], "bulk_metal": "bcc, with a = 2.855 Å", "principal_strains_of_the_layers_percent": {"against its own bcc (100)": [3.9, 3.9]}, "clean_slab": {"highest_filled_and_lowest_empty_level_on_the_mesh_from_the_vacuum_eV": [-5.48, -1.31]}, "with 1 layer": {"neighbours_beneath_from_the_first_layer_up": ["1 O at 2.12 Å, and straight above O at a depth of 2.12 Å"], "top_layer's_other_places_over_this_one_eV": {"2 O at 2.95 Å and 2 Mg at 2.96 Å": 0.54, "1 Mg at 3.08 Å, and straight above Mg at a depth of 3.08 Å": 0.76}, "bader_charges_from_the_first_layer_up_e": [-0.04], "Hirshfeld_moments_from_the_first_layer_up_muB": [3.42], "top_layer's_d_band_centre_within_-10_to_8_eV_of_the_Fermi_level_eV": -1.6, "work_function_eV": 4.08, "atoms_ang": ["O 0.000 0.000 2.000", "Mg 1.483 1.483 2.040", "Mg 0.000 0.000 4.112", "O 1.483 1.483 4.128", "Mg 1.483 1.481 6.256", "O 0.000 0.001 6.198", "Fe 0.000 -0.024 8.317"]}, "with 2 layers": {"neighbours_beneath_from_the_first_layer_up": ["1 O at 2.08 Å, and straight above O at a depth of 2.08 Å", "4 Fe at 2.38 Å, and straight above Mg at a depth of 3.15 Å"], "bader_charges_from_the_first_layer_up_e": [-0.01, -0.04], "Hirshfeld_moments_from_the_first_layer_up_muB": [2.73, 3.01], "top_layer's_d_band_centre_within_-10_to_8_eV_of_the_Fermi_level_eV": -1.21, "work_function_eV": 3.59, "atoms_ang": ["O 0.000 0.000 2.000", "Mg 1.483 1.483 2.040", "Mg 0.000 0.001 4.112", "O 1.483 1.484 4.128", "Mg 1.483 1.484 6.256", "O 0.000 0.001 6.192", "Fe 0.000 0.002 8.270", "Fe 1.483 1.485 9.404"]}, "with 3 layers": {"neighbours_beneath_from_the_first_layer_up": ["1 O at 2.11 Å, and straight above O at a depth of 2.11 Å", "4 Fe at 2.45 Å, and straight above Mg at a depth of 3.32 Å", "4 Fe at 2.47 Å and 1 Fe at 2.57 Å, and straight above Fe at a depth of 2.57 Å"], "bader_charges_from_the_first_layer_up_e": [0.08, -0.21, 0.08], "Hirshfeld_moments_from_the_first_layer_up_muB": [3.02, 2.6, 3.26], "top_layer's_d_band_centre_within_-10_to_8_eV_of_the_Fermi_level_eV": -1.59, "work_function_eV": 3.98, "atoms_ang": ["O 0.000 0.000 2.000", "Mg 1.483 1.483 2.040", "Mg 0.000 0.001 4.113", "O 1.483 1.484 4.129", "Mg 1.483 1.485 6.257", "O 0.000 0.002 6.198", "Fe 0.000 0.004 8.309", "Fe 1.483 1.488 9.578", "Fe 2.966 2.972 10.879"]}}, "run_times": ["r²SCAN+rVV10 relaxation of a clean slab (6 atoms): 30 s on 16 vCPUs (AMD EPYC).", "r²SCAN+rVV10 relaxation of whole layers, with the search for lower states, in the DFT code, 9 runs (7 to 9 atoms): 82 to 258 s each on 8 vCPUs (AMD EPYC).", "r²SCAN+rVV10 relaxation of whole layers from a shifted start, with no symmetry, in the DFT code, 7 runs (7 to 9 atoms): 65 to 163 s each on 8 vCPUs (AMD EPYC).", "PBEsol relaxation of a clean slab (6 atoms): 5 s on 16 vCPUs (AMD EPYC).", "PBEsol relaxation of whole layers, with the search for lower states, in the DFT code, 3 runs (7 to 9 atoms): 38 to 68 s each on 8 vCPUs (AMD EPYC).", "PBEsol relaxation of whole layers from a shifted start, with no symmetry, in the DFT code, 3 runs (7 to 9 atoms): 29 to 55 s each on 8 vCPUs (AMD EPYC).", "rev-vdW-DF2 relaxation of a clean slab (6 atoms): 7 s on 16 vCPUs (AMD EPYC).", "rev-vdW-DF2 relaxation of whole layers, with the search for lower states, in the DFT code, 3 runs (7 to 9 atoms): 42 to 73 s each on 8 vCPUs (AMD EPYC).", "rev-vdW-DF2 relaxation of whole layers from a shifted start, with no symmetry, in the DFT code, 3 runs (7 to 9 atoms): 31 to 94 s each on 8 vCPUs (AMD EPYC, Intel Xeon).", "r²SCAN+rVV10 single point of a clean slab, with the search for lower states, in the DFT code (6 atoms): 23 s on 16 vCPUs (AMD EPYC).", "r²SCAN+rVV10 states of a free atom in the DFT code (1 atoms): 213 s on 8 vCPUs (AMD EPYC).", "r²SCAN+rVV10 relaxation of a bulk metal in the DFT code (1 atoms): 12 s on 8 vCPUs (AMD EPYC).", "PBEsol single point of a clean slab, with the search for lower states, in the DFT code (6 atoms): 16 s on 16 vCPUs (AMD EPYC).", "PBEsol states of a free atom in the DFT code (1 atoms): 42 s on 8 vCPUs (AMD EPYC).", "PBEsol relaxation of a bulk metal in the DFT code (1 atoms): 9 s on 8 vCPUs (AMD EPYC).", "rev-vdW-DF2 single point of a clean slab, with the search for lower states, in the DFT code (6 atoms): 17 s on 16 vCPUs (AMD EPYC).", "rev-vdW-DF2 states of a free atom in the DFT code (1 atoms): 270 s on 8 vCPUs (AMD EPYC).", "rev-vdW-DF2 relaxation of a bulk metal in the DFT code (1 atoms): 11 s on 8 vCPUs (AMD EPYC)."]}